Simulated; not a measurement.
{"series": "Adsorption of chlorinating gases on bare C54-TiSi₂(001)", "what_changes": "the gas", "about": "These values are gathered from the members' own records, and the series may have further members that aren't given here. A pair of members is compared in the methods that have both. The methods disagree on it if two put it in opposite orders, each by more than any stated margin, and it's otherwise too close to tell if one is within that margin. Signs are counted likewise. A percentage is null where the mean size is within the margin. Agreement between methods doesn't show that they're right.", "quantities": [{"quantity": "adsorption energy, in eV", "methods_and_checks": ["Plane-wave PAW DFT, with one adsorbate in a periodic slab's cell. A learned potential proposed the poses, r²SCAN+rVV10 relaxed the best, and the other functionals took its lowest structure, which they relaxed again on metals and left as it was elsewhere, so another form may be lower in them. Each value is for the lowest structure found in which the adsorbate stays whole, counted from the clean slab and the free adsorbate, and is negative for binding. A member that reacted in every start, or in effect in its lowest structure, is missing. Reactions weren't searched for and no barrier was calculated, so a member with no remark on a lower product may be only metastable too. Members can also differ in their cell, as each one's coverage shows, and unlike surfaces in their slab's thickness and in how fully they're ended."], "members": [{"member": "HCl", "note": "0.6 per nm²; Cl bonded to the surface's Ti at 2.65 Å; counted from a metastable form of the clean slab; its class is unchecked against measurements; its own record has a doubt. ", "r²SCAN+rVV10": -0.54, "RPBE": -0.12}, {"member": "BCl3", "note": "0.6 per nm²; Cl bonded to the surface's Ti at 2.61 Å; counted from a metastable form of the clean slab; its class is unchecked against measurements", "r²SCAN+rVV10": -2.47, "rev-vdW-DF2": -2.38, "optB88-vdW": -2.39}]}]}